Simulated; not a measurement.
{"film": "amorphous In–Ga–Zn oxide (In:Ga:Zn = 2:1:2)", "defect": "one added Cl", "series": "Added Cl atoms in amorphous In–Ga–Zn oxide (In:Ga:Zn = 2:1:2), from site to site", "method": "Plane-wave PAW DFT in our DFT code, at the one k-point (¼, ¼, ¼) and at the film's own fixed lattice. r²SCAN found the structures, with the middle of a smooth cutoff at 330 eV in the searches and then at 540 eV. HSE06, DD-PBE0 and HISS are single points at those structures, at 510 eV. DD-PBE0 has 1/ε∞ = 0.265 of exact exchange, by the film's calculated ε∞, and HISS is a double range-separated hybrid. An even number of electrons was relaxed without spin, and then tested for a lower magnetic state in r²SCAN, but not in the hybrids. \"HSE06, relaxed\" is no single point, but has each structure converged again in HSE06. At each charge DFT relaxed starting structures about the site. Where a first round of those gave a form of the wanted sort, with an even number of electrons, a learned potential proposed more. The lowest form of that sort was taken, which needn't be the lowest in the cell. Where hops were searched, it then settled, step by step, into any lower minimum that it reaches with its charge kept, either over less than 0.2 eV or, if that minimum is no hop away, by a way no higher than its lowest hop. The film wasn't annealed about it. Only the ion Cl⁻ was searched, between the film's atoms or in the place of an O that it pushes out. The first starts lay within about 3.5 Å of the chosen O, and were followed wherever they relaxed to. A hop moves the defect by over 1.5 Å, or changes which anions are bonded to each other. It keeps its charge all the way, and in r²SCAN has a barrier back of at least 0.15 eV. Ways on which the charge leaves for a band weren't aimed at, and don't count. A move of under 2.5 Å counts only if the ion both loses a metal and gains one. Changing places with an O was hardly searched. A hop may only cross the void that it's in, and leaving that can take several times as much, so the lowest doesn't show how mobile it is. A hop's barrier is r²SCAN's highest saddle over the start, with no zero-point energy or correction for images. Where it has several, those within 0.1 eV of that one were tested too, and some lower ones, as where its prefactor is large. Its rate adds the waiting time over any of them that lengthens the wait by a quarter or more in some method. An untested one may still be the slowest. A rate is along that one way, and counts no time in any minimum but the start. A hop's end may fall further. A single hop may be undone, so these aren't the activation energies of diffusion. Climbing-image nudged elastic bands (NEBs) ran towards the likeliest neighbouring minima. A saddle was sought at each hump, and any that converged was relaxed down both sides, until saddles, or NEBs with no hump, joined the two ends, or a few rounds had run. The lowest hops found are given, with each sort of end in turn. Rates are from harmonic transition-state theory with quantum modes and no thermal expansion, times Skodje and Truhlar's tunnelling factor for a parabolic barrier. A prefactor is one saddle's rate divided by exp(−barrier/kT), so it includes the zero-point energy, which the barrier leaves out. Every method's rate has r²SCAN's prefactor, in which any other mode within 15 cm⁻¹ of zero counts as 15. The modes are the whole cell's, at the lower cutoff. Structures and charges are r²SCAN's. A way that was still unjoined after a few rounds of NEBs was dropped, unless those put it under every joined hop, in which case more were run. In, Ga and Zn count as bonded to O, F or N within 2.65, 2.35 and 2.5 Å, and to Cl within 0.35 more. Two anions are bonded within 2.1 Å, or 2.3 with Cl. A metal's count of O leaves out an added O₂. Its bond to O is broken or made if it passes that length by 0.15 Å on both sides.", "film's_making": "The film is modelled by 7 cubic, periodic and stoichiometric cells of 161 atoms, with no surface and no hydrogen of their own. A learned potential cooled each from a melt, at 10 K/ps from 1,900 to 700 K, at no pressure. 1 more of this film's cells was dropped for beginning to crystallise. r²SCAN relaxed the cells to zero pressure, though a cube keeps a shear stress of about 1 GPa, and aged them: it put a vacancy (neutral, and +2) or a proton at each O, or a hydride beside each metal atom, relaxed, undid that and relaxed again, and kept any form that was over 0.04 eV lower with no O–O or metal–metal bond. A wider search can still find lower ones. A sputtered or ALD film isn't made so, and its structure may differ.", "known_errors": "At 14 sites of seven such defects in two compositions, r²SCAN's search was repeated with about twice the starts and paths. Two, of F and Cl in an O's place, found lower starts and hadn't ended. Of the others' 14 lowest barriers, eight stayed within 0.05 eV, and six fell, by 3 to 23%, so a lower hop is often missed. Converged again in cells four times as large, in r²SCAN at the lower cutoff, 13 barriers moved by 0.06 eV (root mean square; 4% of their mean), and one of them by about 20%. Another, which moves 26 atoms, didn't converge there. At the same structures, 94 r²SCAN barriers, none of them O₂'s, differed in VASP by 0.05 eV (root mean square; 4% of their mean), and the oxide ion's by 9%. Against the RPA at the same structures, 131 barriers of F, Cl, N₂ and the oxide ion differed by 8% in r²SCAN, 4% in HSE06, 5% in DD-PBE0 and 14% in HISS (root mean squares, over their mean of 1.3 eV). These defects' prefactors weren't tested, and nor was the harmonic approximation.", "lab_check": "We know of no measured barrier or rate that is surely this defect's, so these values are unchecked.", "cell": {"atoms": "In28 Ga14 Zn28 O91", "side_Å": 12.82, "film's_density_g/cm³": 6.03}, "site": "cell 6, site 87, an O that was chosen at random, apart from its cell's others, though its defect then led to a lower form of the cell", "charges": [{"charge": "−1", "start": {"it_is": "a chloride ion", "its_anions": [{"atom": "Cl", "its_metals_(and_how_many_O_each_has)": "Zn at 2.40 Å (4 O), In at 2.79 Å (5 O)", "Bader_charge_e": -0.69}]}, "search": "42 relaxations at neighbouring places, 29 NEBs and 28 saddles, some of which may be the same", "hops": [{"hop": "Cl moves to another place", "its_move_Å": 3.56, "its_metals": {"kept": "Zn", "lost": "In", "gained": "In3"}, "saddles_on_the_way": 2, "film's_change": {"furthest_move": "Cl by 3.56 Å", "move_over_0.5_Å": "1 Cl, 6 O and 1 In", "bonds_broken": "3 In–O and 1 Ga–O", "bonds_made": "1 Zn–O"}, "saddle": {"its_unstable_mode_moves_most": "Cl", "its_anions": [{"atom": "Cl", "its_metals_(and_how_many_O_each_has)": "Zn at 2.34 Å (3 O), In at 2.49 Å (4 O), Zn at 2.79 Å (4 O)", "Bader_charge_e": -0.67}], "atoms_within_3.5_Å_of_the_moving_Cl_xyz": "Cl 0.00 0.00 0.00; Zn -1.34 -1.91 0.09; In 0.01 1.65 -1.86; Ga 0.22 -1.07 2.52; Zn 0.10 2.10 1.84; O -1.08 0.06 -2.60; O 1.06 0.59 2.60; O 0.27 2.88 -0.10; O -1.42 -1.60 1.96; O 1.62 -1.90 1.55; O -0.05 -3.14 -0.72; O 3.26 -0.04 -0.77", "imaginary_wavenumber_cm⁻¹": 57}, "end": {"it_is": "a chloride ion", "its_anions": [{"atom": "Cl", "its_metals_(and_how_many_O_each_has)": "In at 2.55 Å (4 O), In at 2.59 Å (4 O), Zn at 2.70 Å (4 O), In at 2.88 Å (5 O)", "Bader_charge_e": -0.68}]}, "end_over_the_start_eV": {"r²SCAN": 1.45, "HSE06": 1.27, "DD-PBE0": 1.25, "HISS": 1.16, "HSE06, relaxed": 1.29}, "barrier_eV": {"r²SCAN": 1.71, "HSE06": 1.58, "DD-PBE0": 1.57, "HISS": 1.51, "HSE06, relaxed": 1.59}, "barrier's_range_across_methods": {"eV": 0.21, "percent_of_their_mean": 13}, "repeats": [{"method": "Exact exchange with RPA correlation in our DFT code, on r²SCAN's orbitals, with a screening cutoff of 200 eV and at the same k-point and structures. The program warns of so coarse a mesh, but in one InGaZnO₄ cell a 2×2×2 one moved a level and two barriers of vacancies or H by under 0.01 eV (about 1% of a barrier).", "barrier_eV": 1.56}], "zero-point_change_eV": 0.07, "other_saddles_that_slow_it": [{"over_r²SCAN's_highest_eV": {"r²SCAN": -0.01, "HSE06": 0.04, "DD-PBE0": 0.05, "HISS": 0.15}, "imaginary_wavenumber_cm⁻¹": 56, "zero-point_change_eV": 0.03, "prefactor_THz": {"100 °C": 0.18, "250 °C": 0.2, "400 °C": 0.2}}], "rates": {"100 °C": {"prefactor_THz": 0.048, "log10_of_the_rate_per_second": {"r²SCAN": -12.5, "HSE06": -11.0, "DD-PBE0": -10.9, "HISS": -11.1, "HSE06, relaxed": -11.1}, "range_in_decades": 1.7}, "250 °C": {"prefactor_THz": 0.062, "log10_of_the_rate_per_second": {"r²SCAN": -5.8, "HSE06": -4.7, "DD-PBE0": -4.6, "HISS": -4.7, "HSE06, relaxed": -4.8}, "range_in_decades": 1.2}, "400 °C": {"prefactor_THz": 0.069, "log10_of_the_rate_per_second": {"r²SCAN": -2.1, "HSE06": -1.2, "DD-PBE0": -1.2, "HISS": -1.2, "HSE06, relaxed": -1.3}, "range_in_decades": 0.9}}, "notes": ["Its rates count the other saddle given too, while the barrier and the prefactor beside them are those of r²SCAN's highest alone. A height over it is from single points at both saddles, as the search left them, with spin tested only at a narrow gap. Relaxed HSE06 takes HSE06's."]}, {"hop": "Cl moves to another place", "its_move_Å": 2.8, "its_metals": {"kept": "none", "lost": "InZn", "gained": "GaZn"}, "saddles_on_the_way": 3, "film's_change": {"furthest_move": "Cl by 2.80 Å", "move_over_0.5_Å": "1 Cl, 7 O, 2 In and 1 Zn", "bonds_broken": "5 In–O and 1 Zn–O", "bonds_made": "3 In–O and 2 Zn–O"}, "saddle": {"its_unstable_mode_moves_most": "Cl", "its_anions": [{"atom": "Cl", "its_metals_(and_how_many_O_each_has)": "Zn at 2.53 Å (3 O), In at 2.79 Å (4 O), In at 2.81 Å (5 O)", "Bader_charge_e": -0.69}], "atoms_within_3.5_Å_of_the_moving_Cl_xyz": "Cl 0.00 0.00 0.00; Zn -0.39 -2.35 0.85; O 2.25 0.65 -1.51; In -1.20 0.27 -2.50; In -2.64 -0.86 0.41; O -1.38 -1.26 2.17; Ga 3.08 -0.26 -0.15; O -2.84 0.20 -1.31; Ga -0.61 0.19 3.08; O -0.06 -1.45 -2.84; O -1.82 -2.65 -0.50; O 1.10 0.86 3.02; Zn 1.83 -0.79 -2.78", "imaginary_wavenumber_cm⁻¹": 46}, "end": {"it_is": "a chloride ion", "its_anions": [{"atom": "Cl", "its_metals_(and_how_many_O_each_has)": "Ga at 2.34 Å (4 O), Zn at 2.39 Å (4 O)", "Bader_charge_e": -0.65}]}, "end_over_the_start_eV": {"r²SCAN": 1.53, "HSE06": 1.54, "DD-PBE0": 1.56, "HISS": 1.73, "HSE06, relaxed": 1.55}, "barrier_eV": {"r²SCAN": 1.79, "HSE06": 1.75, "DD-PBE0": 1.77, "HISS": 1.94, "HSE06, relaxed": 1.76}, "barrier's_range_across_methods": {"eV": 0.19, "percent_of_their_mean": 11}, "zero-point_change_eV": -0.02, "rates": {"100 °C": {"prefactor_THz": 25.0, "log10_of_the_rate_per_second": {"r²SCAN": -10.7, "HSE06": -10.2, "DD-PBE0": -10.5, "HISS": -12.8, "HSE06, relaxed": -10.3}, "range_in_decades": 2.6}, "250 °C": {"prefactor_THz": 23.0, "log10_of_the_rate_per_second": {"r²SCAN": -3.8, "HSE06": -3.5, "DD-PBE0": -3.7, "HISS": -5.3, "HSE06, relaxed": -3.6}, "range_in_decades": 1.8}, "400 °C": {"prefactor_THz": 22.0, "log10_of_the_rate_per_second": {"r²SCAN": 0.0, "HSE06": 0.3, "DD-PBE0": 0.1, "HISS": -1.2, "HSE06, relaxed": 0.2}, "range_in_decades": 1.4}}}], "barriers_of_the_other_hops_that_were_found,_in_r²SCAN_at_the_lower_cutoff_eV": [2.15, 2.49, 2.88], "notes": ["While its hops were searched, it settled 0.10 eV under the first search's lowest form, in r²SCAN, and they start from there."]}], "note_on_the_runs": "A run of rough relaxations has up to four, with the time of all and the steps of the longest.", "run_times": ["rough r²SCAN relaxations of a search, in our DFT code, 24 runs (162 atoms): 100 to 1,803 s each on 4 vCPUs (AMD EPYC, Intel Xeon).", "rough r²SCAN bands, with their saddles and descents, in our DFT code, 65 runs (162 atoms): 159 to 8,348 s each on 4 vCPUs (AMD EPYC, Intel Xeon).", "r²SCAN saddle search and single point, in our DFT code, 2 runs (162 atoms): 317 to 826 s each on 8 vCPUs (Intel Xeon).", "single points in HSE06, DD-PBE0, HISS, with the search for lower states, in our DFT code, 4 runs (162 atoms): 41 to 52 s each on one H100.", "HSE06 saddle search and single point, in our DFT code, 2 runs (162 atoms): 34 to 36 s each on one H100.", "r²SCAN relaxation and single point, in our DFT code, 2 runs (162 atoms): 251 to 648 s each on 8 vCPUs (Intel Xeon).", "HSE06 relaxation and single point, in our DFT code, 2 runs (162 atoms): 26 to 29 s each on one H100.", "the whole cell's rough r²SCAN force constants, by finite differences, in our DFT code, 4 runs (162 atoms): 182 to 204 s each on one H100.", "single point with r²SCAN, then the RPA, in our DFT code, 2 runs (162 atoms): 91 to 92 s each on one H100.", "single points in r²SCAN, HSE06, DD-PBE0, HISS, with the search for lower states, in our DFT code, 2 runs (162 atoms): 41 to 51 s each on one H100."]}